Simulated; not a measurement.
{"capacitor": "A film of tetragonal (P4mm) BaTiO₃ (001), 17 cation planes thick, ending in TiO₂, at the polar bulk's lattice, between SrO-ended SrVO₃(001) electrodes", "method": "Plane-wave PAW r²SCAN+rVV10 and HSE06 in VASP, in a shorted, periodic stack, from interfaces that the learned potential PET-MAD proposed.", "no_result": "The electrons didn't reach self-consistency. ", "run_times": ["search for an interface's structure with the learned potential PET-MAD, 2 runs (35 atoms): 32 to 34 s each on 8 vCPUs (Intel Xeon).", "first relaxation of a capacitor with the learned potential PET-MAD (60 atoms): 15 s on 8 vCPUs (Intel Xeon).", "PBEsol single points of a capacitor, and of a crystal that repeats its film's middle, in Quantum ESPRESSO (60 atoms): 1,037 s on 32 vCPUs (AMD EPYC)."]}